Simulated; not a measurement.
{"material": "R-3c ZnCO₃(10-14) on Fm-3m CdO(100)", "family": "junctions of semiconductors and insulators", "design": {"substrate": "CdO", "film": "ZnCO3", "fit": 1}, "method": "One abrupt interface between two stoichiometric slabs in vacuum, at 0 K, with the film strained to the substrate. Indices are on the axes of each space group's standard setting. Each crystal was relaxed beforehand in r²SCAN+rVV10 in VASP. The learned potential PET-MAD ranked its faces and endings, and with D3 chose the arrangement, and but for magnetic metals and some other magnets set the film's thinning and inner displacements and each slab's far face, which DFT holds as they are. r²SCAN+rVV10 in our DFT code (PAW, 480 eV, dipole correction) relaxed up to 6 Å on each side of the interface, and the same atoms of each slab alone, for up to three pairs of endings. The values are those of the pair with the highest work of separation less the cost of its two cuts, which is the potential's less what the bare slabs gain in DFT. Band edges are those of the unstrained bulk crystals in HSE06, plus any spin–orbit shift from r²SCAN in VASP, lined up by the atoms' potentials in each slab's middle, and followed to the interface along any field there.", "check_against_measurements": {"summary": "The valence offsets were compared with published measurements on 103 pairs, whatever face was measured, and the conduction offsets on 40, many of them derived from measured gaps. They were 0.91 and 0.93 eV off (root mean square). Half of the valence offsets were within 0.38 eV, but 19 missed by over 1 eV, and the worst by 3.9 eV. Sorted afterwards, those with a face that is said to be made neutral by a partly filled plane, or with a warning of a field, did no better than predicting no change, and those with a gap of over 6 eV were about 1.2 eV off. The work and the dipole are unchecked. About a fifth of the library was added after this comparison: most of its magnets, ordered alloys and semimetals, every crystal of over 24 atoms, and those with Pr, Nd or a noble gas.", "properties": {"valence offset": {"bar": "missed, with a mean error in a change of 0.92 eV, against a bar of 0.35 and 1.76 for predicting no change", "least_change_taken_as_resolved": "0.95 eV"}, "conduction offset": {"bar": "missed, with a mean error in a change of 0.70 eV, against a bar of 0.35 and 1.42 for predicting no change", "least_change_taken_as_resolved": "0.95 eV"}}}, "known_limit": "Our DFT code often warns that a k-mesh, which is shifted off Γ, lacks the crystal's symmetry. For 107 bulk crystals with that warning, the HSE06 gaps were within 0.1 eV of VASP's. Its effect on the slabs is untested.", "warnings": ["Nothing tests how far the two crystals would react in time, or whether this interface could be grown. Other faces, endings or oxygen contents can give very different values."], "caution": "Some of these results are doubtful; see the notes after them.", "substrate": {"formula": "CdO", "space_group": "Fm-3m", "lattice_lengths_A": [4.706, 4.706, 4.706], "face": "(100)", "cells_in_the_ending": 1, "outer_planes_before_relaxing": "CdO, CdO at 2.4 Å", "on_the_relaxed_bare_face": "each element's outermost atom lies at a depth of 0.0 Å for O and 0.0 Å for Cd", "hse06_gap_eV": 0.88, "r2scan_rvv10_gap_without_spin_orbit_coupling_eV": 0.06, "spin_orbit_coupling_included": true, "bare_ionisation_energy_eV": 5.72, "bare_electron_affinity_eV": 4.84}, "film": {"formula": "ZnCO3", "space_group": "R-3c", "lattice_lengths_A": [4.647, 4.647, 14.826], "face": "(10-14)", "cells_in_the_ending": 1, "outer_planes_before_relaxing": "O₂, Zn₂C₂O₂ at 0.8 Å, O₂ at 1.5 Å, O₂ at 2.7 Å", "on_the_relaxed_bare_face": "each element's outermost atom lies at a depth of 0.0 Å for O, 0.7 Å for C and 0.9 Å for Zn", "note": "The lattice lengths are the unstrained crystal's, and the bare levels the strained film's.", "hse06_gap_eV": 5.84, "r2scan_rvv10_gap_without_spin_orbit_coupling_eV": 4.38, "spin_orbit_coupling_included": true, "bare_ionisation_energy_eV": 8.48, "bare_electron_affinity_eV": 2.64}, "fit": "2 cells of ZnCO₃(10-14) on 6 of CdO(100), with [1-210] along [001], in 66.4 Å² and 260 atoms; the film is strained by +1.3% and −3.2% in the plane and +1.7% along its normal", "values": {"valence_offset_eV": -1.89, "conduction_offset_eV": 3.07, "work_of_separation_J_per_m2": 0.59, "shortest_distance_across_A": 1.99, "interface_dipole_eV": 0.87, "alignment": "straddling (type I), with the lower conduction edge in CdO and the higher valence edge in CdO"}, "standard_errors": {}, "definitions": {"valence_offset_eV": "The film's valence edge less the substrate's.", "conduction_offset_eV": "The film's conduction edge less the substrate's.", "work_of_separation_J_per_m2": "The energy to part the interface into two relaxed slabs, with the film still strained.", "shortest_distance_across_A": "The shortest distance between an atom of the substrate and one of the film.", "interface_dipole_eV": "How far joining raises the film's levels against the substrate's, from where a common vacuum level puts them."}, "search": ["the learned potential PET-MAD, with D3's dispersion, relaxed 32 placings, and has a work of separation of 0.50 J/m² for this one", "CdO ends, before relaxing and in one cell of its face, in CdO, CdO at 2.4 Å", "ZnCO₃ ends, before relaxing and in one cell of its face, in O₂, Zn₂C₂O₂ at 0.8 Å, O₂ at 1.5 Å, O₂ at 2.7 Å"], "other_endings": [], "bonding": "shortest distance across 1.99 Å (Zn–O, the film's atom first); contacts within 1.17 times their covalent radii and 0.7 Å of both atoms' shortest: Zn–O 1.5 per nm² at 1.99 Å", "structure": {"cell_A": [[3.327, 3.327, 0.0], [-9.982, 9.982, 0.0], [0.0, 0.0, 56.0]], "symbols": "Cd O Cd O Cd O Cd O Cd O Cd O Cd O Cd O Cd O Cd O Cd O Cd O Cd O Cd O Cd O Cd O Cd O Cd O Cd O Cd O Cd O Cd O Cd O Cd O Cd O Cd O Cd O Cd O Cd O Cd O Cd O Cd O Cd O Cd O Cd O Cd O Cd O Cd O Cd O Cd O Cd O Cd O Cd O Cd O Cd O Cd O Cd O Cd O Cd O Cd O Cd O Cd O Cd O Cd O Cd O Cd O Cd O Cd O Cd O Cd O O O Zn Zn C C O O O O O O Zn Zn C C O O O O O O Zn Zn C C O O O O O O Zn Zn C C O O O O O O Zn Zn C C O O O O O O Zn Zn C C O O O O O O Zn Zn C C O O O O O O Zn Zn C C O O O O O O Zn Zn C C O O O O O O Zn Zn C C O O O O O O Zn Zn C C O O O O O O Zn Zn C C O O O O O O Zn Zn C C O O O O O O Zn Zn C C O O O O", "substrate_atoms": 120, "positions_from_the_learned_potential_A": [[-4.99, 8.32, 7.21], [-3.33, 9.98, 7.2], [-3.33, 9.98, 9.53], [-5.0, 8.32, 9.55], [-4.99, 8.32, 11.87], [-3.33, 9.98, 11.87], [-3.33, 9.98, 14.23], [-4.99, 8.32, 14.23], [-4.99, 8.32, 16.58], [-3.33, 9.98, 16.58], [-3.33, 9.98, 18.93], [-4.99, 8.32, 18.93], [-4.99, 8.32, 21.29], [-3.33, 9.98, 21.29], [-3.33, 9.98, 23.64], [-4.99, 8.32, 23.64], [-5.01, 8.32, 25.99], [-3.34, 9.98, 25.96], [-3.32, 9.95, 28.34], [-5.0, 8.29, 28.28], [-4.99, 11.64, 7.21], [-6.66, 9.98, 7.2], [-6.66, 9.98, 9.53], [-5.0, 11.64, 9.55], [-4.99, 11.65, 11.87], [-6.65, 9.98, 11.87], [-6.65, 9.98, 14.23], [-4.99, 11.65, 14.23], [-4.99, 11.65, 16.58], [-6.65, 9.98, 16.58], [-6.65, 9.98, 18.93], [-4.99, 11.65, 18.93], [-4.99, 11.65, 21.29], [-6.65, 9.98, 21.29], [-6.65, 9.98, 23.64], [-4.99, 11.65, 23.64], [-5.01, 11.63, 25.99], [-6.74, 10.02, 26.01], [-6.7, 9.93, 28.4], [-5.09, 11.6, 28.23], [-1.66, 4.99, 7.21], [-0.0, 6.65, 7.2], [-0.0, 6.65, 9.53], [-1.67, 4.99, 9.55], [-1.66, 4.99, 11.87], [-3.33, 3.33, 11.87], [-3.33, 3.33, 14.23], [-1.66, 4.99, 14.23], [-1.66, 4.99, 16.58], [-3.33, 3.33, 16.58], [-3.33, 3.33, 18.93], [-1.66, 4.99, 18.93], [-1.66, 4.99, 21.29], [-3.33, 3.33, 21.29], [-3.33, 3.33, 23.64], [-1.66, 4.99, 23.64], [-1.63, 5.0, 25.97], [-3.3, 3.34, 25.93], [-3.28, 3.37, 28.33], [-1.58, 5.04, 28.24], [-1.66, 8.32, 7.21], [-3.33, 6.65, 7.2], [-3.33, 6.65, 9.53], [-1.67, 8.32, 9.55], [-1.66, 8.32, 11.87], [-3.33, 6.65, 11.87], [-3.33, 6.65, 14.23], [-1.66, 8.32, 14.23], [-1.66, 8.32, 16.58], [-3.33, 6.65, 16.58], [-3.33, 6.65, 18.93], [-1.66, 8.32, 18.93], [-1.66, 8.32, 21.29], [-3.33, 6.65, 21.29], [-3.33, 6.65, 23.64], [-1.66, 8.32, 23.64], [-4.98, 4.99, 25.95], [-3.32, 6.66, 25.94], [-3.3, 6.66, 28.25], [-4.95, 4.98, 28.21], [-8.32, 11.64, 7.21], [-6.66, 13.31, 7.2], [3.32, 3.33, 9.53], [1.66, 1.66, 9.55], [1.66, 1.66, 11.87], [0.0, 0.0, 11.87], [0.0, 0.0, 14.23], [1.66, 1.66, 14.23], [1.66, 1.66, 16.58], [0.0, 0.0, 16.58], [0.0, 0.0, 18.93], [1.66, 1.66, 18.93], [1.66, 1.66, 21.29], [0.0, 0.0, 21.29], [0.0, 0.0, 23.64], [1.66, 1.66, 23.64], [-8.32, 11.64, 25.97], [3.32, 3.33, 26.05], [3.3, 3.35, 28.42], [1.63, 1.68, 28.92], [1.66, 4.99, 7.21], [-0.0, 3.33, 7.2], [-0.0, 3.33, 9.53], [1.66, 4.99, 9.55], [1.66, 4.99, 11.87], [-0.0, 3.33, 11.87], [-0.0, 3.33, 14.23], [1.66, 4.99, 14.23], [1.66, 4.99, 16.58], [-0.0, 3.33, 16.58], [-0.0, 3.33, 18.93], [1.66, 4.99, 18.93], [1.66, 4.99, 21.29], [-0.0, 3.33, 21.29], [-0.0, 3.33, 23.64], [1.66, 4.99, 23.64], [-1.66, 1.67, 25.97], [0.07, 3.27, 25.98], [-0.0, 3.35, 28.33], [-1.67, 1.7, 28.21], [-6.22, 12.33, 48.8], [-1.01, 2.56, 48.8], [-0.57, 4.34, 47.94], [-8.0, 11.89, 47.93], [-0.92, 1.52, 48.11], [-8.5, 8.91, 48.11], [1.48, 3.92, 48.16], [-7.58, 9.83, 48.16], [0.1, 1.33, 47.31], [-4.98, 11.22, 47.32], [-0.78, 3.66, 46.01], [-7.32, 12.1, 46.01], [-0.15, 0.68, 45.3], [-7.67, 8.14, 45.31], [-7.22, 11.06, 45.26], [0.26, 3.56, 45.26], [-8.12, 10.15, 45.3], [1.16, 4.47, 45.29], [-6.2, 10.94, 44.49], [0.38, 2.55, 44.49], [2.94, 3.3, 43.31], [-1.96, 3.37, 43.32], [-6.45, 10.29, 42.51], [1.04, 2.81, 42.51], [-1.88, 2.39, 42.51], [-9.36, 9.88, 42.51], [0.52, 4.82, 42.48], [-8.44, 10.78, 42.54], [-0.86, 2.3, 41.72], [-5.96, 12.22, 41.7], [-6.69, 9.59, 40.54], [1.73, 3.01, 40.55], [-1.1, 1.61, 39.74], [-8.58, 9.1, 39.74], [1.81, 2.03, 39.73], [-0.68, 4.52, 39.74], [0.88, 1.13, 39.71], [0.24, 5.43, 39.77], [-7.15, 11.92, 38.94], [-0.61, 3.54, 38.92], [1.99, 4.24, 37.76], [-7.89, 9.3, 37.77], [-7.39, 11.23, 36.97], [0.1, 3.75, 36.97], [-7.81, 8.32, 36.96], [-0.32, 0.83, 36.97], [-5.41, 10.75, 36.94], [0.61, 1.74, 36.99], [-1.8, 3.24, 36.17], [3.08, 3.18, 36.15], [-7.67, 10.61, 34.97], [0.73, 3.98, 34.9], [-2.03, 2.5, 34.21], [-9.56, 10.08, 34.1], [0.89, 2.97, 34.11], [-6.65, 10.5, 34.22], [-0.05, 2.07, 34.07], [-5.74, 11.41, 34.16], [1.9, 2.86, 33.37], [-6.51, 9.44, 33.5], [0.97, 5.21, 32.0], [-8.76, 10.31, 32.01], [1.64, 2.01, 30.92], [-0.93, 4.6, 31.52], [-8.53, 9.25, 31.31], [-1.32, 1.68, 31.26], [-6.09, 11.65, 31.23], [-0.44, 2.65, 31.12], [-7.4, 9.13, 30.7], [2.22, 3.91, 30.67], [-1.23, 7.34, 48.8], [-6.0, 7.56, 48.8], [-5.56, 9.33, 47.94], [-3.01, 6.9, 47.93], [-5.91, 6.51, 48.11], [-3.51, 3.92, 48.11], [-3.51, 8.91, 48.16], [-2.59, 4.84, 48.16], [-4.89, 6.32, 47.31], [0.01, 6.23, 47.32], [-5.77, 8.66, 46.01], [-2.33, 7.1, 46.01], [-5.14, 5.67, 45.3], [-2.67, 3.15, 45.31], [-2.23, 6.07, 45.26], [-4.73, 8.55, 45.26], [-3.13, 5.16, 45.3], [-3.83, 9.47, 45.29], [-1.21, 5.95, 44.49], [-4.61, 7.54, 44.49], [-2.06, 8.29, 43.31], [-6.95, 8.36, 43.32], [-1.46, 5.3, 42.51], [-3.95, 7.8, 42.51], [-6.87, 7.38, 42.51], [-4.37, 4.88, 42.51], [-4.47, 9.81, 42.48], [-3.45, 5.79, 42.54], [-5.85, 7.29, 41.72], [-0.97, 7.23, 41.7], [-1.69, 4.6, 40.54], [-3.26, 8.0, 40.55], [-6.09, 6.6, 39.74], [-3.59, 4.11, 39.74], [-3.18, 7.02, 39.73], [-5.67, 9.51, 39.74], [-4.11, 6.12, 39.71], [-4.75, 10.42, 39.77], [-2.16, 6.93, 38.94], [-5.6, 8.53, 38.92], [-3.0, 9.23, 37.76], [-2.9, 4.31, 37.77], [-2.4, 6.24, 36.97], [-4.9, 8.74, 36.97], [-2.82, 3.33, 36.96], [-5.31, 5.82, 36.97], [-0.42, 5.76, 36.94], [-4.39, 6.73, 36.99], [-6.79, 8.23, 36.17], [-1.91, 8.17, 36.15], [-2.64, 5.57, 34.97], [-4.24, 8.99, 35.0], [-7.04, 7.56, 34.27], [-4.51, 5.04, 34.23], [-4.12, 7.97, 34.25], [-1.64, 5.45, 34.18], [-5.01, 7.05, 34.23], [-0.72, 6.34, 34.12], [-3.08, 7.87, 33.49], [-1.58, 4.41, 33.41], [-3.89, 10.25, 32.31], [-3.96, 5.27, 32.17], [-3.32, 7.21, 31.61], [-5.74, 9.68, 31.67], [-3.8, 4.28, 31.36], [-6.24, 6.76, 31.48], [-1.4, 6.69, 31.27], [-5.28, 7.62, 31.44], [-2.77, 4.19, 30.64], [-2.94, 9.09, 30.69]], "relaxed_positions_A": [[-4.99, 8.32, 7.21], [-3.33, 9.98, 7.2], [-3.33, 9.98, 9.53], [-5.0, 8.32, 9.55], [-4.99, 8.32, 11.87], [-3.33, 9.98, 11.87], [-3.33, 9.98, 14.23], [-4.99, 8.32, 14.23], [-4.99, 8.32, 16.58], [-3.33, 9.98, 16.58], [-3.33, 9.98, 18.93], [-4.99, 8.32, 18.93], [-4.99, 8.32, 21.29], [-3.33, 9.98, 21.29], [-3.33, 9.98, 23.64], [-4.99, 8.32, 23.64], [-5.01, 8.32, 25.99], [-3.34, 9.98, 25.97], [-3.32, 9.96, 28.33], [-5.0, 8.3, 28.3], [-4.99, 11.64, 7.21], [-6.66, 9.98, 7.2], [-6.66, 9.98, 9.53], [-5.0, 11.64, 9.55], [-4.99, 11.65, 11.87], [-6.65, 9.98, 11.87], [-6.65, 9.98, 14.23], [-4.99, 11.65, 14.23], [-4.99, 11.65, 16.58], [-6.65, 9.98, 16.58], [-6.65, 9.98, 18.93], [-4.99, 11.65, 18.93], [-4.99, 11.65, 21.29], [-6.65, 9.98, 21.29], [-6.65, 9.98, 23.64], [-4.99, 11.65, 23.64], [-5.02, 11.63, 25.98], [-6.74, 10.01, 26.01], [-6.7, 9.94, 28.37], [-5.1, 11.62, 28.23], [-1.66, 4.99, 7.21], [-0.0, 6.65, 7.2], [-0.0, 6.65, 9.53], [-1.67, 4.99, 9.55], [-1.66, 4.99, 11.87], [-3.33, 3.33, 11.87], [-3.33, 3.33, 14.23], [-1.66, 4.99, 14.23], [-1.66, 4.99, 16.58], [-3.33, 3.33, 16.58], [-3.33, 3.33, 18.93], [-1.66, 4.99, 18.93], [-1.66, 4.99, 21.29], [-3.33, 3.33, 21.29], [-3.33, 3.33, 23.64], [-1.66, 4.99, 23.64], [-1.63, 5.0, 25.97], [-3.29, 3.34, 25.94], [-3.28, 3.37, 28.32], [-1.57, 5.03, 28.26], [-1.66, 8.32, 7.21], [-3.33, 6.65, 7.2], [-3.33, 6.65, 9.53], [-1.67, 8.32, 9.55], [-1.66, 8.32, 11.87], [-3.33, 6.65, 11.87], [-3.33, 6.65, 14.23], [-1.66, 8.32, 14.23], [-1.66, 8.32, 16.58], [-3.33, 6.65, 16.58], [-3.33, 6.65, 18.93], [-1.66, 8.32, 18.93], [-1.66, 8.32, 21.29], [-3.33, 6.65, 21.29], [-3.33, 6.65, 23.64], [-1.66, 8.32, 23.64], [-4.98, 5.0, 25.95], [-3.32, 6.67, 25.95], [-3.29, 6.66, 28.25], [-4.94, 4.98, 28.22], [-8.32, 11.64, 7.21], [-6.66, 13.31, 7.2], [3.32, 3.33, 9.53], [1.66, 1.66, 9.55], [1.66, 1.66, 11.87], [0.0, 0.0, 11.87], [0.0, 0.0, 14.23], [1.66, 1.66, 14.23], [1.66, 1.66, 16.58], [0.0, 0.0, 16.58], [0.0, 0.0, 18.93], [1.66, 1.66, 18.93], [1.66, 1.66, 21.29], [0.0, 0.0, 21.29], [0.0, 0.0, 23.64], [1.66, 1.66, 23.64], [-8.32, 11.64, 25.95], [3.32, 3.33, 26.04], [3.3, 3.35, 28.4], [1.62, 1.67, 28.94], [1.66, 4.99, 7.21], [-0.0, 3.33, 7.2], [-0.0, 3.33, 9.53], [1.66, 4.99, 9.55], [1.66, 4.99, 11.87], [0.0, 3.33, 11.87], [0.0, 3.33, 14.23], [1.66, 4.99, 14.23], [1.66, 4.99, 16.58], [0.0, 3.33, 16.58], [0.0, 3.33, 18.93], [1.66, 4.99, 18.93], [1.66, 4.99, 21.29], [0.0, 3.33, 21.29], [0.0, 3.33, 23.64], [1.66, 4.99, 23.64], [-1.66, 1.67, 25.96], [0.07, 3.27, 25.99], [0.0, 3.34, 28.32], [-1.66, 1.69, 28.22], [-6.22, 12.32, 48.77], [-1.01, 2.55, 48.77], [-0.57, 4.33, 47.91], [-7.99, 11.88, 47.91], [-0.92, 1.51, 48.08], [-8.5, 8.91, 48.08], [1.49, 3.91, 48.13], [-7.58, 9.82, 48.14], [0.1, 1.32, 47.28], [-4.98, 11.21, 47.29], [-0.77, 3.66, 45.98], [-7.32, 12.09, 45.98], [-0.15, 0.67, 45.27], [-7.66, 8.13, 45.28], [-7.21, 11.05, 45.23], [0.26, 3.55, 45.23], [-8.12, 10.14, 45.27], [1.17, 4.47, 45.26], [-6.2, 10.93, 44.47], [0.38, 2.54, 44.46], [2.94, 3.29, 43.28], [-1.95, 3.36, 43.29], [-6.45, 10.28, 42.48], [1.04, 2.8, 42.48], [-1.87, 2.38, 42.48], [-9.36, 9.87, 42.48], [0.52, 4.81, 42.46], [-8.43, 10.77, 42.51], [-0.86, 2.29, 41.69], [-5.96, 12.21, 41.67], [-6.68, 9.58, 40.51], [1.74, 3.0, 40.52], [-1.1, 1.6, 39.71], [-8.58, 9.09, 39.71], [1.82, 2.02, 39.71], [-0.68, 4.51, 39.71], [0.89, 1.12, 39.68], [0.25, 5.42, 39.74], [-7.15, 11.91, 38.92], [-0.6, 3.53, 38.9], [2.0, 4.23, 37.74], [-7.88, 9.29, 37.75], [-7.39, 11.22, 36.94], [0.1, 3.74, 36.94], [-7.8, 8.31, 36.93], [-0.32, 0.82, 36.94], [-5.41, 10.74, 36.91], [0.61, 1.73, 36.97], [-1.8, 3.23, 36.14], [3.09, 3.17, 36.12], [-7.66, 10.59, 34.96], [0.73, 3.99, 34.9], [-2.04, 2.49, 34.14], [-9.56, 10.08, 34.05], [0.88, 2.97, 34.11], [-6.63, 10.48, 34.21], [-0.06, 2.07, 34.09], [-5.74, 11.4, 34.16], [1.9, 2.85, 33.37], [-6.5, 9.43, 33.48], [0.96, 5.21, 32.03], [-8.76, 10.31, 32.04], [1.62, 2.01, 30.91], [-0.94, 4.61, 31.47], [-8.55, 9.25, 31.32], [-1.32, 1.68, 31.28], [-6.12, 11.65, 31.25], [-0.45, 2.65, 31.15], [-7.44, 9.14, 30.7], [2.21, 3.92, 30.69], [-1.23, 7.33, 48.77], [-6.0, 7.55, 48.77], [-5.56, 9.32, 47.91], [-3.0, 6.89, 47.91], [-5.91, 6.5, 48.08], [-3.51, 3.91, 48.08], [-3.5, 8.9, 48.13], [-2.58, 4.83, 48.14], [-4.89, 6.31, 47.28], [0.01, 6.22, 47.29], [-5.76, 8.65, 45.98], [-2.33, 7.1, 45.98], [-5.14, 5.66, 45.27], [-2.67, 3.14, 45.28], [-2.22, 6.06, 45.23], [-4.73, 8.54, 45.23], [-3.13, 5.15, 45.27], [-3.82, 9.46, 45.26], [-1.21, 5.94, 44.47], [-4.61, 7.53, 44.46], [-2.05, 8.28, 43.28], [-6.94, 8.35, 43.29], [-1.46, 5.29, 42.48], [-3.95, 7.79, 42.48], [-6.86, 7.37, 42.48], [-4.37, 4.87, 42.48], [-4.47, 9.8, 42.46], [-3.44, 5.78, 42.51], [-5.85, 7.28, 41.69], [-0.96, 7.22, 41.67], [-1.69, 4.59, 40.51], [-3.25, 7.99, 40.52], [-6.09, 6.59, 39.71], [-3.59, 4.1, 39.71], [-3.18, 7.01, 39.71], [-5.67, 9.5, 39.71], [-4.11, 6.11, 39.68], [-4.74, 10.41, 39.74], [-2.16, 6.92, 38.92], [-5.59, 8.52, 38.9], [-2.99, 9.22, 37.74], [-2.89, 4.3, 37.75], [-2.4, 6.23, 36.94], [-4.89, 8.73, 36.94], [-2.81, 3.32, 36.93], [-5.31, 5.82, 36.94], [-0.42, 5.75, 36.91], [-4.38, 6.72, 36.97], [-6.79, 8.22, 36.14], [-1.9, 8.16, 36.12], [-2.64, 5.56, 34.96], [-4.23, 8.98, 34.99], [-7.05, 7.56, 34.23], [-4.51, 5.04, 34.18], [-4.12, 7.96, 34.23], [-1.64, 5.44, 34.16], [-5.02, 7.04, 34.22], [-0.73, 6.34, 34.12], [-3.09, 7.86, 33.47], [-1.58, 4.42, 33.39], [-3.91, 10.23, 32.3], [-3.96, 5.28, 32.17], [-3.33, 7.22, 31.57], [-5.76, 9.68, 31.63], [-3.81, 4.28, 31.36], [-6.26, 6.75, 31.46], [-1.41, 6.68, 31.27], [-5.3, 7.62, 31.44], [-2.78, 4.19, 30.63], [-2.94, 9.08, 30.68]], "largest_force_eV_per_A": 0.192}, "notes_on_the_results": {"warnings": ["r²SCAN all but closes CdO's gap, so its edges are less sure."]}, "run_times": ["structure search with the learned potential PET-MAD and D3 (260 atoms): 1,180 s on 16 vCPUs (AMD EPYC).", "r²SCAN+rVV10 potentials and edges of a bulk crystal in our DFT code, 2 runs (2 to 10 atoms): 5 to 6 s each on 16 vCPUs (AMD EPYC).", "HSE06 band edges of a bulk crystal in our DFT code, 2 runs (2 to 10 atoms): 5 to 6 s each on 16 vCPUs (AMD EPYC).", "r²SCAN+rVV10 relaxation of a slab in our DFT code, 3 runs (120 to 260 atoms): 158 to 2,214 s each on 16 vCPUs (AMD EPYC).", "r²SCAN+rVV10 single point of a slab in our DFT code (260 atoms): 191 s on 60 vCPUs (AMD EPYC).", "r²SCAN+rVV10 single point of a slab in our DFT code, 2 runs (120 to 140 atoms): 96 to 141 s each on 16 vCPUs (AMD EPYC)."]}